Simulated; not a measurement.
{"formula": "AuIn5Te8", "space_group": "C2", "property": "orbital make-up of the electronic states", "method": {"name": "r²SCAN+rVV10, with Löwdin's projections of the states", "program": "our DFT code", "known_error": "In our tests on 61 crystals, our DFT code and VASP agreed within 0.05 eV on a centre and 1 point on a share nine times in ten, but another choice of orbitals often changes a share by 10 to 60% of itself, and typically moves a centre by 0.1 eV, or by 0.3 for an early metal's d and 0.7 for a metal's p."}, "notes": ["Our DFT code projects the states on free atoms' orbitals, made orthogonal by Löwdin's method, and our own script averages over energy, so counts and shares are approximate.", "A shell's centre is the mean energy of the middle 80% of its filled states, over all its element's atoms, and its marks are the means around their 10% and 90% points. Its count includes its share of the bonds, so a formally empty shell has one too.", "Energies are from the valence-band top, and states are counted down to −12 eV, or −17 for In 5s, In 5p, Te 5s and Te 5p. A shell may have gaps between its marks, so its centre is a mean and needn't be a level. Weight in a distant band can pull a mark far out, and the centre too.", "The shares of the highest filled and the lowest empty state are means over any states that are degenerate with them. Those within 0.3 eV can differ, since a flatter band nearby can outweigh that state.", "The rest of the states lies in shells that aren't named, such as most elements' outer s, or in no orbital, as between the atoms. Most metals' empty p shells aren't projected on, so their neighbours' counts and shares take in part of that weight.", "These states are calculated without spin–orbit coupling, which would split Au 5d, In 5p and Te 5p, and could mix or swap the make-up of the band edges.", "The remaining notes are on the crystal's structure and ground state.", "The ground state's two gaps alone don't show whether spin–orbit coupling has inverted the bands.", "Without spin–orbit coupling, a narrow gap in r²SCAN+rVV10 of a compound of Sb, Te, Hg or Tl can be too wide as well as too narrow.", "With spin–orbit coupling a gap in r²SCAN+rVV10 is usually too narrow, unless the bands are inverted, so it needn't be nearer the real one than the gap without."], "values": {"filled_shells": {"Au 5d": {"electrons_per_atom": 9.8, "centre_eV": -3.59, "lower_mark_eV": -4.5, "upper_mark_eV": -1.3}, "In 5s": {"electrons_per_atom": 1.1, "centre_eV": -6.36, "lower_mark_eV": -11.6, "upper_mark_eV": -3.7}, "In 5p": {"electrons_per_atom": 1.7, "centre_eV": null, "lower_mark_eV": null, "upper_mark_eV": -1.7}, "Te 5s": {"electrons_per_atom": 1.7, "centre_eV": -11.32, "lower_mark_eV": -12.2, "upper_mark_eV": -7.2}, "Te 5p": {"electrons_per_atom": 4.3, "centre_eV": -2.83, "lower_mark_eV": -5.5, "upper_mark_eV": -0.9}}, "shares_within_0.3_eV_of_the_valence_band_top_percent": {"Te 5p": 76, "Au 5d": 14, "In 5p": 3, "Te 5s": 2, "In 5s": 1, "the rest": 4}, "shares_within_0.3_eV_of_the_conduction_band_bottom_percent": {"In 5s": 39, "Te 5p": 39, "Te 5s": 9, "In 5p": 7, "Au 5d": 1, "the rest": 4}, "shares_of_the_highest_filled_state_percent": {"Te 5p": 78, "Au 5d": 14, "In 5p": 2, "Te 5s": 1, "In 5s": 1, "the rest": 4}, "shares_of_the_lowest_empty_state_percent": {"In 5s": 44, "Te 5p": 34, "Te 5s": 13, "In 5p": 5, "the rest": 4}}, "structure": {"cell": {"a": 8.832, "b": 12.441, "c": 8.834, "beta": 90.15}, "sites": [["Au", "2a", 0, 0, 0], ["In", "2a", 0, 0.485, 0], ["In", "2b", 0, 0.0086, 0.5], ["In", "2b", 0, 0.4952, 0.5], ["In", "4c", 0.2367, 0.2466, 0.2431], ["Te", "4c", 0.0194, 0.6331, 0.2474], ["Te", "4c", 0.034, 0.1334, 0.7575], ["Te", "4c", 0.2396, 0.8619, 0.0261], ["Te", "4c", 0.2453, 0.8603, 0.4751]], "relaxed_in": "r²SCAN+rVV10", "starting_structure": "a guess, made by putting other elements into another crystal's structure, and relaxing or resizing it with learned potentials"}, "ground_state": {"method": "r²SCAN+rVV10", "program": "our DFT code", "energy_above_hull_meV_per_atom": 0, "magnetic_order": "none"}, "notes_on_the_results": {"notes": ["Part of In 5p lies far down, among the s bands, which pull its lower mark down to −11.5 eV, and can pull its centre too, which comes out at −4.78 eV, so neither is given as a value."]}, "run_times": {"this_property": ["Our DFT code, r²SCAN+rVV10 single point with density of states (14 atoms, 4×4×4 k-mesh, 448-point k-mesh for the density of states): 1.9 min on 16 vCPUs (AMD EPYC)."]}}